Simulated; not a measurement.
{"material": "R-3m MoB₂(10-14) on Pnma BaSi₂O₅(100)", "family": "metals on semiconductors and insulators", "design": {"substrate": "BaSi2O5", "film": "MoB2", "fit": 1}, "method": "One abrupt interface between two stoichiometric slabs in vacuum, at 0 K, with the film strained to the substrate. Indices are on the axes of each space group's standard setting. Each crystal was relaxed beforehand in r²SCAN+rVV10 in VASP. The learned potential PET-MAD ranked its faces and endings, and with D3 chose the arrangement, and but for magnetic metals and some other magnets set the film's thinning and inner displacements and each slab's far face, which DFT holds as they are. r²SCAN+rVV10 in our DFT code (PAW, 480 eV, dipole correction) relaxed up to 6 Å on each side of the interface, and the same atoms of each slab alone, for up to three pairs of endings. The values are those of the pair with the highest work of separation less the cost of its two cuts, which is the potential's less what the bare slabs gain in DFT. Band edges are those of the unstrained bulk crystals in HSE06, plus any spin–orbit shift from r²SCAN in VASP, lined up by the atoms' potentials in each slab's middle, and followed to the interface along any field there.", "check_against_measurements": {"summary": "The barriers were compared with published measurements on 249 pairs, whatever face was measured and with a pair's two barriers related by its measured gap, and were 0.45 eV off for electrons and 0.53 for holes (root mean square), with the largest misses on wide gaps. Their differences between two substrates under one metal beat predicting none, though for electrons only narrowly without the gaps of over 5 eV, but those between two metals on one substrate didn't: they were 0.44 eV off against 0.38, though 70% of those measured at 0.2 eV or more had the right sign. The works were compared with those of 62 pairs, mostly from liquid drops on ceramics or glass and then raised by 28% (the median by which the solid metals' calculated surface energies exceed their liquids' measured surface tensions), and were 0.76 J/m² too high on average, most of all on nitrides, SiC and diamond, and their differences were worse than predicting none (1.04 against 0.54 J/m²). The dipole is unchecked. Where two metals' barriers were calculated to differ by 0.65 eV or more, the measured difference was typically a third of that, so a ranking of metals is the calculation's, and may not hold in real contacts. The 25 electron barriers that were calculated at 0.6 eV or less, with 1.5 eV or more for holes, were 0.5 eV too low on average. About a fifth of the library was added after this comparison: most of its magnets, ordered alloys and semimetals, every crystal of over 24 atoms, and those with Pr, Nd or a noble gas. Eleven electron barriers with those metals, seven of them Cr's, were then 0.77 eV off, or 0.43 without Cr on BN, which was 2.2 eV too low. Three more were stopped unfinished.", "properties": {"electron barrier": {"bar": "missed, with an error in a change of substrate of 0.63 eV, against a bar of 0.40 and 1.31 for predicting no change", "least_change_taken_as_resolved": "0.65 eV"}, "hole barrier": {"bar": "missed, with an error in a change of substrate of 0.80 eV, against a bar of 0.40 and 1.71 for predicting no change", "least_change_taken_as_resolved": "0.8 eV"}}, "failed": {"a barrier's change between two metals on one substrate": "an error of 0.44 eV, against a bar of 0.40 and 0.38 for predicting no change", "work of separation": "an error in a change of 1.04 J/m², against a bar of 0.45 and 0.54 for predicting no change"}}, "known_limit": "Against measurements of liquid metals on crystals with a gap, this method's works of separation did worse than predicting no change. They are those of ideal, clean faces, and can be many times the measured ones, above all on diamond, SiC and nitrides.", "warnings": ["Only those faces of BaSi₂O₅ that have small cells were tried, so it may have one of lower energy.", "Nothing tests how far the two crystals would react in time, or whether this interface could be grown. Other faces, endings or oxygen contents can give very different values."], "caution": "Some of these results are doubtful; see the notes after them.", "substrate": {"formula": "BaSi2O5", "space_group": "Pnma", "lattice_lengths_A": [13.518, 7.658, 4.581], "face": "(100)", "cells_in_the_ending": 1, "outer_planes_before_relaxing": "Ba, O₂ at 0.6 Å, Si₂O at 1.8 Å, O₂ at 2.4 Å", "on_the_relaxed_bare_face": "each element's outermost atom lies at a depth of 0.0 Å for Ba, 0.3 Å for O and 1.6 Å for Si", "hse06_gap_eV": 6.68, "r2scan_rvv10_gap_without_spin_orbit_coupling_eV": 5.45, "spin_orbit_coupling_included": true, "bare_ionisation_energy_eV": 6.08, "bare_electron_affinity_eV": -0.6}, "film": {"formula": "MoB2", "space_group": "R-3m", "lattice_lengths_A": [3.009, 3.009, 20.905], "face": "(10-14)", "cells_in_the_ending": 1, "outer_planes_before_relaxing": "MoB₂, MoB₂ at 1.0 Å, MoB₂ at 2.4 Å", "on_the_relaxed_bare_face": "each element's outermost atom lies at a depth of 0.0 Å for B and 0.1 Å for Mo", "note": "The lattice lengths are the unstrained crystal's, and the bare levels the strained film's.", "bare_work_function_eV": 4.82}, "fit": "3 cells of MoB₂(10-14) on 2 of BaSi₂O₅(100), with [20-2-1] along [010], in 70.2 Å² and 186 atoms; the film is strained by +1.5% and −1.7% in the plane and +0.2% along its normal", "values": {"electron_barrier_eV": 2.72, "hole_barrier_eV": 3.96, "work_of_separation_J_per_m2": 0.66, "shortest_distance_across_A": 2.14, "interface_dipole_eV": 2.7}, "standard_errors": {}, "definitions": {"electron_barrier_eV": "The substrate's conduction edge less the Fermi level.", "hole_barrier_eV": "The Fermi level less the substrate's valence edge.", "work_of_separation_J_per_m2": "The energy to part the interface into two relaxed slabs, with the film still strained.", "shortest_distance_across_A": "The shortest distance between an atom of the substrate and one of the film.", "interface_dipole_eV": "How far joining raises the film's levels against the substrate's, from where a common vacuum level puts them."}, "search": ["the learned potential PET-MAD, with D3's dispersion, relaxed 32 placings, and has a work of separation of 0.69 J/m² for this one", "BaSi₂O₅ ends, before relaxing and in one cell of its face, in Ba, O₂ at 0.6 Å, Si₂O at 1.8 Å, O₂ at 2.4 Å", "MoB₂ ends, before relaxing and in one cell of its face, in MoB₂, MoB₂ at 1.0 Å, MoB₂ at 2.4 Å"], "other_endings": [], "bonding": "shortest distance across 2.14 Å (Mo–O, the film's atom first); contacts within 1.17 times their covalent radii and 0.7 Å of both atoms' shortest: Mo–O 2.9 per nm² at 2.14–2.27 Å, B–Ba 5.7 per nm² at 2.89–3.31 Å, Mo–Ba 5.7 per nm² at 3.49–3.77 Å", "structure": {"cell_A": [[0.0, 7.658, 0.0], [-9.161, 0.0, 0.0], [0.0, 0.0, 44.8]], "symbols": "Ba O O O Si Si O O O O Si Si O O O Ba Ba O O O Si Si O O O O Si Si O O O Ba Ba O O O Si Si O O O O Si Si O O O Ba Ba O O O Si Si O O O O Si Si O O O Ba Ba O O O Si Si O O O O Si Si O O O Ba Ba O O O Si Si O O O O Si Si O O O Ba B Mo B B Mo B B Mo B B Mo B B Mo B B Mo B B Mo B B Mo B B Mo B B Mo B B Mo B B Mo B B Mo B B Mo B B Mo B B Mo B B Mo B B Mo B B Mo B B Mo B B Mo B B Mo B B Mo B B Mo B B Mo B B Mo B B Mo B B Mo B B Mo B B Mo B", "substrate_atoms": 96, "positions_from_the_learned_potential_A": [[-1.32, 1.92, 6.89], [-3.4, 3.42, 7.24], [-3.4, 0.41, 7.24], [-4.38, 5.74, 8.21], [-3.93, 7.28, 8.49], [-3.93, 4.21, 8.49], [-0.7, 3.43, 9.02], [-0.7, 0.41, 9.02], [-2.99, 4.27, 9.84], [-2.99, 7.21, 9.84], [-1.66, 0.36, 10.34], [-1.66, 3.47, 10.34], [-2.1, 1.92, 10.62], [-1.08, 4.11, 11.66], [-1.08, 7.38, 11.66], [-3.58, 5.74, 12.23], [-1.0, 1.91, 13.41], [-3.5, 3.55, 13.98], [-3.5, 0.28, 13.98], [-2.43, 5.74, 15.0], [-2.91, 7.29, 15.29], [-2.91, 4.2, 15.29], [-1.59, 3.38, 15.79], [-1.59, 0.45, 15.79], [-3.88, 4.28, 16.61], [-3.88, 7.21, 16.61], [-0.62, 0.37, 17.11], [-0.62, 3.46, 17.11], [-0.14, 1.91, 17.4], [-1.21, 4.11, 18.42], [-1.21, 7.38, 18.42], [-3.29, 5.74, 18.99], [-1.29, 1.91, 20.17], [-3.22, 3.61, 20.78], [-3.56, 0.33, 20.63], [-4.3, 5.74, 21.89], [-4.09, 7.36, 21.98], [-3.65, 4.25, 22.15], [-0.04, 4.09, 23.85], [-0.93, 7.64, 22.2], [-2.48, 4.52, 23.27], [-3.22, 0.01, 23.32], [-1.66, 0.42, 23.6], [-1.53, 3.53, 24.17], [-1.62, 2.04, 23.58], [-1.92, 3.73, 25.7], [-1.23, 7.33, 24.92], [-3.57, 6.07, 25.47], [-5.9, 1.92, 6.89], [-7.98, 3.42, 7.24], [-7.98, 0.41, 7.24], [-8.96, 5.74, 8.21], [-8.51, 7.28, 8.49], [-8.51, 4.21, 8.49], [-5.28, 3.43, 9.02], [-5.28, 0.41, 9.02], [-7.57, 4.27, 9.84], [-7.57, 7.21, 9.84], [-6.24, 0.36, 10.34], [-6.24, 3.47, 10.34], [-6.68, 1.92, 10.62], [-5.66, 4.11, 11.66], [-5.66, 7.38, 11.66], [-8.17, 5.74, 12.23], [-5.58, 1.91, 13.41], [-8.08, 3.55, 13.98], [-8.08, 0.28, 13.98], [-7.01, 5.74, 15.0], [-7.49, 7.29, 15.29], [-7.49, 4.2, 15.29], [-6.17, 3.38, 15.79], [-6.17, 0.45, 15.79], [-8.46, 4.28, 16.61], [-8.46, 7.21, 16.61], [-5.2, 0.37, 17.11], [-5.2, 3.46, 17.11], [-4.72, 1.91, 17.4], [-5.79, 4.11, 18.42], [-5.79, 7.38, 18.42], [-7.87, 5.74, 18.99], [-5.87, 1.91, 20.17], [-7.99, 3.11, 21.53], [-8.03, 0.25, 20.59], [-8.37, 5.65, 21.86], [-8.52, 7.28, 21.94], [-8.08, 4.23, 22.64], [-4.7, 3.28, 22.93], [-5.53, 0.37, 22.37], [-6.81, 4.5, 23.66], [-7.85, 0.05, 23.36], [-6.32, 0.45, 23.8], [-5.72, 3.4, 24.21], [-6.46, 1.98, 24.3], [-5.05, 3.8, 25.6], [-5.83, 7.13, 24.93], [-8.21, 6.17, 25.58], [-1.97, 0.85, 37.74], [-3.5, 2.54, 37.83], [-1.97, 4.23, 37.91], [-3.5, 4.73, 37.35], [-5.02, 6.38, 36.95], [-3.5, 0.44, 37.09], [-3.5, 1.84, 35.68], [-1.97, 3.59, 35.63], [-3.5, 5.36, 35.59], [-5.03, 5.71, 34.78], [-3.5, 7.51, 34.68], [-5.03, 1.62, 34.63], [-1.97, 2.96, 33.37], [-3.5, 4.74, 33.31], [-1.97, 6.54, 33.24], [-3.5, 6.88, 32.44], [-5.03, 1.01, 32.36], [-3.5, 2.78, 32.31], [-3.5, 4.13, 31.04], [-1.97, 5.9, 31.01], [-3.5, 0.05, 30.89], [-5.03, 0.41, 30.09], [-3.5, 2.17, 30.02], [-5.02, 3.91, 29.98], [-1.97, 5.29, 28.67], [-3.5, 7.03, 28.76], [-1.97, 1.04, 28.33], [-3.5, 1.51, 27.76], [-5.04, 3.24, 27.68], [-3.5, 4.86, 28.1], [-5.03, 0.85, 37.74], [-6.55, 2.54, 37.83], [-5.02, 4.23, 37.91], [-6.55, 4.73, 37.35], [-8.08, 6.38, 36.95], [-6.55, 0.44, 37.09], [-6.55, 1.84, 35.68], [-5.02, 3.59, 35.63], [-6.55, 5.36, 35.59], [-8.08, 5.71, 34.78], [-6.55, 7.51, 34.68], [-8.08, 1.62, 34.63], [-5.02, 2.96, 33.37], [-6.55, 4.74, 33.31], [-5.02, 6.54, 33.24], [-6.55, 6.88, 32.44], [-8.08, 1.01, 32.36], [-6.55, 2.78, 32.31], [-6.55, 4.13, 31.04], [-5.03, 5.9, 31.0], [-6.55, 0.05, 30.89], [-8.08, 0.4, 30.08], [-6.54, 2.17, 30.03], [-8.08, 3.91, 30.01], [-5.04, 5.29, 28.66], [-6.55, 7.03, 28.74], [-5.03, 1.04, 28.32], [-6.56, 1.51, 27.75], [-8.08, 3.21, 27.87], [-6.56, 4.9, 28.0], [-8.08, 0.85, 37.74], [-0.44, 2.54, 37.83], [-8.08, 4.23, 37.91], [-0.44, 4.73, 37.35], [-1.97, 6.38, 36.95], [-0.45, 0.44, 37.09], [-0.45, 1.84, 35.68], [-8.08, 3.59, 35.63], [-0.44, 5.36, 35.59], [-1.97, 5.71, 34.78], [-0.44, 7.51, 34.68], [-1.97, 1.62, 34.63], [-8.08, 2.96, 33.37], [-0.44, 4.74, 33.31], [-8.08, 6.54, 33.24], [-0.44, 6.88, 32.44], [-1.97, 1.01, 32.36], [-0.45, 2.78, 32.31], [-0.45, 4.13, 31.05], [-8.08, 5.91, 31.0], [-0.44, 0.05, 30.89], [-1.97, 0.4, 30.1], [-0.46, 2.17, 30.03], [-1.98, 3.91, 29.99], [-8.08, 5.3, 28.66], [-0.45, 7.02, 28.75], [-8.08, 0.98, 28.24], [-0.44, 1.5, 27.76], [-1.96, 3.22, 27.71], [-0.44, 4.9, 28.03]], "relaxed_positions_A": [[-1.32, 1.92, 6.89], [-3.4, 3.42, 7.24], [-3.4, 0.41, 7.24], [-4.38, 5.74, 8.21], [-3.93, 7.28, 8.49], [-3.93, 4.21, 8.49], [-0.7, 3.43, 9.02], [-0.7, 0.41, 9.02], [-2.99, 4.27, 9.84], [-2.99, 7.21, 9.84], [-1.66, 0.36, 10.34], [-1.66, 3.47, 10.34], [-2.1, 1.92, 10.62], [-1.08, 4.11, 11.66], [-1.08, 7.38, 11.66], [-3.58, 5.74, 12.23], [-1.0, 1.91, 13.41], [-3.5, 3.55, 13.98], [-3.5, 0.28, 13.98], [-2.43, 5.74, 15.0], [-2.91, 7.29, 15.29], [-2.91, 4.2, 15.29], [-1.59, 3.38, 15.79], [-1.59, 0.45, 15.79], [-3.88, 4.28, 16.61], [-3.88, 7.21, 16.61], [-0.62, 0.37, 17.11], [-0.62, 3.46, 17.11], [-0.14, 1.91, 17.4], [-1.21, 4.11, 18.42], [-1.21, 7.38, 18.42], [-3.29, 5.74, 18.99], [-1.29, 1.91, 20.17], [-3.22, 3.62, 20.72], [-3.56, 0.33, 20.6], [-4.3, 5.73, 21.82], [-4.09, 7.35, 21.95], [-3.65, 4.24, 22.1], [-0.04, 4.06, 23.77], [-0.95, 7.63, 22.15], [-2.49, 4.51, 23.22], [-3.24, -0.01, 23.3], [-1.68, 0.4, 23.57], [-1.53, 3.53, 24.13], [-1.65, 2.03, 23.54], [-1.89, 3.75, 25.66], [-1.22, 7.3, 24.86], [-3.59, 6.05, 25.45], [-5.9, 1.92, 6.89], [-7.98, 3.42, 7.24], [-7.98, 0.41, 7.24], [-8.96, 5.74, 8.21], [-8.51, 7.28, 8.49], [-8.51, 4.21, 8.49], [-5.28, 3.43, 9.02], [-5.28, 0.41, 9.02], [-7.57, 4.27, 9.84], [-7.57, 7.21, 9.84], [-6.24, 0.36, 10.34], [-6.24, 3.47, 10.34], [-6.68, 1.92, 10.62], [-5.66, 4.11, 11.66], [-5.66, 7.38, 11.66], [-8.17, 5.74, 12.23], [-5.58, 1.91, 13.41], [-8.08, 3.55, 13.98], [-8.08, 0.28, 13.98], [-7.01, 5.74, 15.0], [-7.49, 7.29, 15.29], [-7.49, 4.2, 15.29], [-6.17, 3.38, 15.79], [-6.17, 0.45, 15.79], [-8.46, 4.28, 16.61], [-8.46, 7.21, 16.61], [-5.2, 0.37, 17.11], [-5.2, 3.46, 17.11], [-4.72, 1.91, 17.4], [-5.79, 4.11, 18.42], [-5.79, 7.38, 18.42], [-7.87, 5.74, 18.99], [-5.87, 1.91, 20.17], [-8.0, 3.13, 21.43], [-8.04, 0.26, 20.54], [-8.4, 5.65, 21.79], [-8.54, 7.28, 21.9], [-8.1, 4.22, 22.56], [-4.71, 3.26, 22.86], [-5.54, 0.35, 22.32], [-6.81, 4.5, 23.56], [-7.87, 0.06, 23.31], [-6.34, 0.45, 23.75], [-5.73, 3.4, 24.14], [-6.47, 1.98, 24.24], [-5.08, 3.82, 25.54], [-5.85, 7.11, 24.87], [-8.21, 6.14, 25.51], [-1.97, 0.85, 37.77], [-3.5, 2.54, 37.86], [-1.97, 4.24, 37.93], [-3.5, 4.73, 37.37], [-5.02, 6.38, 36.97], [-3.5, 0.44, 37.11], [-3.5, 1.84, 35.71], [-1.97, 3.59, 35.66], [-3.5, 5.37, 35.61], [-5.03, 5.71, 34.81], [-3.5, 7.51, 34.7], [-5.03, 1.62, 34.65], [-1.97, 2.97, 33.39], [-3.5, 4.75, 33.33], [-1.97, 6.54, 33.26], [-3.5, 6.89, 32.47], [-5.02, 1.01, 32.38], [-3.5, 2.79, 32.32], [-3.5, 4.1, 31.05], [-1.97, 5.88, 31.04], [-3.5, 0.03, 30.9], [-5.03, 0.41, 30.09], [-3.5, 2.15, 30.02], [-5.03, 3.9, 29.99], [-1.96, 5.28, 28.66], [-3.5, 7.04, 28.8], [-1.98, 1.0, 28.23], [-3.5, 1.5, 27.7], [-5.05, 3.23, 27.73], [-3.5, 4.87, 28.09], [-5.03, 0.85, 37.77], [-6.55, 2.54, 37.86], [-5.02, 4.24, 37.93], [-6.55, 4.73, 37.37], [-8.08, 6.38, 36.97], [-6.55, 0.44, 37.11], [-6.55, 1.84, 35.71], [-5.02, 3.59, 35.66], [-6.55, 5.37, 35.61], [-8.08, 5.71, 34.81], [-6.55, 7.51, 34.7], [-8.08, 1.62, 34.65], [-5.02, 2.97, 33.39], [-6.55, 4.75, 33.33], [-5.02, 6.54, 33.26], [-6.55, 6.9, 32.47], [-8.08, 1.01, 32.38], [-6.55, 2.79, 32.32], [-6.55, 4.1, 31.06], [-5.03, 5.88, 31.04], [-6.55, 0.02, 30.9], [-8.08, 0.4, 30.1], [-6.55, 2.15, 30.05], [-8.08, 3.91, 30.03], [-5.04, 5.29, 28.64], [-6.55, 7.04, 28.76], [-5.02, 1.01, 28.22], [-6.56, 1.5, 27.74], [-8.08, 3.21, 27.89], [-6.57, 4.94, 27.95], [-8.08, 0.85, 37.77], [-0.44, 2.54, 37.86], [-8.08, 4.24, 37.93], [-0.44, 4.73, 37.37], [-1.97, 6.38, 36.97], [-0.45, 0.44, 37.11], [-0.45, 1.84, 35.71], [-8.08, 3.59, 35.66], [-0.45, 5.37, 35.61], [-1.97, 5.71, 34.81], [-0.44, 7.51, 34.7], [-1.97, 1.62, 34.65], [-8.08, 2.97, 33.39], [-0.44, 4.75, 33.33], [-8.08, 6.54, 33.26], [-0.44, 6.9, 32.47], [-1.97, 1.01, 32.38], [-0.44, 2.79, 32.33], [-0.45, 4.1, 31.06], [-8.08, 5.89, 31.04], [-0.44, 0.02, 30.9], [-1.97, 0.4, 30.1], [-0.45, 2.15, 30.05], [-1.97, 3.9, 30.0], [-8.07, 5.28, 28.7], [-0.45, 7.04, 28.77], [-8.08, 0.97, 28.23], [-0.44, 1.5, 27.75], [-1.94, 3.22, 27.74], [-0.43, 4.93, 27.98]], "largest_force_eV_per_A": 0.078}, "notes_on_the_results": {"warnings": ["The joined cell has rearranged, moving an atom of O in BaSi₂O₅ by 1.5 Å, and another search could end elsewhere."]}, "run_times": ["structure search with the learned potential PET-MAD and D3 (186 atoms): 541 s on 16 vCPUs (AMD EPYC).", "r²SCAN+rVV10 potentials and edges of a bulk crystal in our DFT code (32 atoms): 9 s on 16 vCPUs (AMD EPYC).", "HSE06 band edges of a bulk crystal in our DFT code (32 atoms): 20 s on 60 vCPUs (Intel Xeon).", "r²SCAN+rVV10 relaxation of a slab in our DFT code, 3 runs (90 to 186 atoms): 62 to 503 s each on 16 vCPUs (Intel Xeon).", "r²SCAN+rVV10 single point of a slab in our DFT code, 3 runs (90 to 186 atoms): 115 to 470 s each on 16 vCPUs (Intel Xeon)."]}